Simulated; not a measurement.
{"formula": "K2RuTe3O12", "space_group": "R-3m", "property": "magnetic ordering temperature, exchange couplings and magnons", "method": {"name": "r²SCAN fit to collinear orders' energies, with a classical Monte Carlo", "program": "The DFT code and UppASD 6.0.2", "known_error": "On insulators in our tests, it came within a quarter of the measured ordering temperature for 8 of 17, and was mostly too high."}, "notes": ["The couplings are from the energies of collinear orders, with the relaxed crystal held. 6 runs were made, in cells of up to 36 atoms. The k-meshes have 32 to 36 points.", "The magnons are from linear spin-wave theory without anisotropy.", "The Curie–Weiss temperature is much rougher than an ordering temperature, and can have the wrong sign where couplings compete.", "A coupling's neighbours are the number of such pairs that an atom of its first site has, on average.", "With the same couplings, quantum spins S would have mean-field and Curie–Weiss temperatures (S + 1)/S times as large as these classical ones.", "The values leave out spin–orbit coupling.", "The remaining notes are on the crystal's structure and ground state.", "The magnetic orders were compared without spin–orbit coupling, which is strong on Ru, and can change which is lowest.", "r²SCAN can choose the wrong magnetic order, or give one to a crystal that really has none."], "caution": "The crystal's structure or ground state is in some doubt; see the notes after the results.", "values": {"neel_temperature_K": 46, "mean_field_temperature_K": 66, "curie_weiss_temperature_K": -75, "model_keeps_the_order": true, "magnon_bandwidth_meV": 18, "fastest_magnon_speed_km_per_s": 16, "slowest_magnon_speed_km_per_s": 7.3, "mean_spins_with_what_they_induce_μB": {"Ru": 2.0}, "chief_couplings": [{"pair": "Ru–Ru", "distance_Å": 7.07, "neighbours": 6, "spins": "opposed", "J_meV": -3.03}, {"pair": "Ru–Ru", "distance_Å": 7.22, "neighbours": 6, "spins": "parallel", "J_meV": -0.19}]}, "structure": {"cell": {"a": 7.216, "c": 17.121}, "sites": [["K", "6c", 0, 0, 0.3699], ["Ru", "3a", 0, 0, 0], ["Te", "9d", 0.5, 0, 0.5], ["O", "18h", 0.1312, 0.8688, 0.1903], ["O", "18h", 0.1356, 0.8644, 0.9414]], "relaxed_in": "r²SCAN", "starting_structure": "a guess, made by putting other elements into another crystal's structure, and relaxing or resizing it with learned potentials"}, "ground_state": {"method": "r²SCAN", "program": "dft", "energy_above_hull_meV_per_atom": 0, "magnetic_order": "antiferromagnetic"}, "notes_on_the_results": {"notes": ["They are fitted to E = −Σ J e·e over pairs of unit vectors, so a positive J favours parallel spins. There are 2 couplings, out to 7.2 Å, which take in those of longer bonds. The fit misses the energies by 0.14 meV per spin, where those energies span 18 meV per spin.", "All of one atom's couplings add up to: Ru +17.1 meV. In such a sum each counts as positive where it favours this order. In the model, parallel spins lie 18 meV per spin above this order, with the structure held.", "In the model this order is stable against every small turn, so no spiral, canting or other order lies lower.", "The remaining notes are on the crystal's structure and ground state.", "Without a U, the gap in r²SCAN of a compound with moments on an open d shell can be several times too narrow."]}, "run_times": {"this_property": ["r²SCAN single point, 6 runs (36 atoms, spin-polarised): from 11 s (32 k-points) to 16 s (36 k-points) on 16 vCPUs, summing to 79 s.", "UppASD, classical Heisenberg Monte Carlo temperature scan with the model's ground state and spin waves (2 spins and 12 couplings per cell, supercells of some thousands of spins): 21 s on 16 vCPUs (AMD EPYC).", "Together these used 27 vCPU-minutes."]}}